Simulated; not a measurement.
{"formula": "K2GdP2S7", "space_group": "C2", "property": "magnetic ordering temperature, exchange couplings and magnons", "method": {"name": "r²SCAN+rVV10 fit to collinear orders' energies, with a classical Monte Carlo", "program": "The DFT code and UppASD 6.0.2", "known_error": "Our tests had too few crystals with such spins to give its error."}, "notes": ["These values belong to the calculated collinear order, which may well not be the real one, and another order would have others.", "The couplings are from the energies of collinear orders, with the relaxed crystal held. 13 runs were made, in cells of up to 48 atoms. The k-meshes have 10 to 15 points.", "The model leaves out anisotropy, which can hold a collinear order against a small gain.", "The Curie–Weiss temperature is much rougher than an ordering temperature, and can have the wrong sign where couplings compete.", "A coupling's neighbours are the number of such pairs that an atom of its first site has, on average.", "With the same couplings, quantum spins S would have mean-field and Curie–Weiss temperatures (S + 1)/S times as large as these classical ones.", "The model leaves out the spins' dipolar energy, which matters where they order at a few kelvin.", "The remaining notes are on the crystal's structure and ground state.", "The gap in r²SCAN+rVV10 is typically 20 to 30% too narrow, by our tests.", "r²SCAN+rVV10 can choose the wrong magnetic order, or give one to a crystal that really has none."], "caution": "Some of these results are doubtful; see the notes after them.", "structure": {"cell": {"a": 22.452, "b": 6.68, "c": 8.464, "beta": 78.21}, "sites": [["K", "4c", 0.0261, 0, 0.2264], ["K", "4c", 0.194, -0.0317, 0.6363], ["Gd", "4c", 0.1563, 0.4831, 0.0471], ["P", "4c", 0.0309, 0.497, 0.8801], ["P", "4c", 0.2005, 0.0286, 0.224], ["S", "4c", 0.0227, 0.4947, 0.281], ["S", "4c", 0.0824, 0.2476, 0.8862], ["S", "4c", 0.083, 0.744, 0.891], ["S", "4c", 0.1451, 0.7887, 0.2895], ["S", "4c", 0.1583, 0.2744, 0.3373], ["S", "4c", 0.2171, 0.4866, 0.7157], ["S", "4c", 0.2176, 0.0922, 0.9805]], "relaxed_in": "r²SCAN+rVV10", "starting_structure": "a guess, made by putting other elements into another crystal's structure, and relaxing or resizing it with learned potentials"}, "values": {"curie_temperature_K": null, "mean_field_temperature_K": null, "curie_weiss_temperature_K": -0.16, "model_keeps_the_order": false, "magnon_bandwidth_meV": null, "mean_spins_with_what_they_induce_μB": {"Gd": 7.0}, "chief_couplings": [{"pair": "Gd–Gd", "distance_Å": 5.3, "neighbours": 2, "J_meV": -0.02}, {"pair": "Gd–Gd", "distance_Å": 6.68, "neighbours": 2, "J_meV": -0.04}, {"pair": "Gd–Gd", "distance_Å": 7.23, "neighbours": 1, "J_meV": 0.07}, {"pair": "Gd–Gd", "distance_Å": 8.46, "neighbours": 2, "J_meV": 0.0}]}, "ground_state": {"method": "r²SCAN+rVV10", "program": "dft", "energy_above_hull_meV_per_atom": 2, "magnetic_order": "ferromagnetic", "kind_of_order_is_decided_in_this_method": false}, "notes_on_the_results": {"notes": ["They are fitted to E = −Σ J e·e over pairs of unit vectors, so a positive J favours parallel spins. There are 5 couplings, out to 9.3 Å, which take in those of longer bonds. Of the couplings, 1 is too small to tell from none, and taken as none. The fit misses the energies by 0.00 meV per spin, where those energies span 0.15 meV per spin. One of the orders lies 0.09 meV per spin below the calculated order.", "All of one atom's couplings add up to: Gd −0.04 meV.", "Cooled in UppASD, the model ends in a spiral with a period of about 13 Å, 0.10 meV per spin below this order. In that state the Gd–Gd pairs at 5.30 Å that are parallel in this order have a mean cosine of −0.09, and the Gd–Gd pairs at 6.68 Å that are parallel in this order have a mean cosine of −0.98.", "In a classical Monte Carlo (UppASD) the cooled state orders at 0.19 K, against 0.59 K in mean field. Since that state isn't the collinear order that was calculated, neither of its temperatures is given as a value.", "The remaining notes are on the crystal's structure and ground state.", "The crystal's relaxation moved far from the starting structure.", "The magnetic order is undecided, since the lowest states are too close to rank with confidence.", "The gap depends on the order: in r²SCAN+rVV10 and on the same k-points, another state, with opposed spins and no net moment, has a gap that is 0.06 eV wider."]}, "run_times": {"this_property": ["r²SCAN+rVV10 single point, 13 runs (spin-polarised): from 12 s to 81 s (both of those: 48 atoms, 12 k-points) on 16 vCPUs, summing to 7.4 min.", "UppASD, classical Heisenberg Monte Carlo temperature scan with the model's ground state (2 spins and 7 couplings per cell, supercells of some thousands of spins): 20 s on 16 vCPUs (AMD EPYC).", "Together these used 2.1 vCPU-hours."]}}